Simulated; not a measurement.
{"subject": "a clean grain boundary", "material": "CoSi2 (fluorite)", "boundary": "Σ21 (111) twist boundary", "method": "Plane-wave PAW DFT in our DFT code, at 0 K, without vibrations or spin–orbit coupling. The cell is a periodic bicrystal of 189 atoms, with two equivalent boundaries about 14 Å apart. r²SCAN relaxed its atoms (to 0.01 eV/Å, from a shaken start in place of the program's test for saddles) and its third vector, with the other two held at r²SCAN's bulk lattice. The boundary's energy is the bicrystal's excess over the perfect crystal, on the same k-points in the plane. The work of separation is the energy to part one boundary into two faces in the same repeat, so it has no plastic work and no larger reconstruction. The faces are as the cut leaves them, and may keep part of the boundary. r²SCAN relaxed the faces on a coarser mesh, and their energy is on the bicrystal's. The values in PBEsol and RPBE are single points on r²SCAN's structures, scaled evenly to each method's own bulk volume. The bicrystal's mesh has 50 k-points, a Gaussian smearing of 0.15 eV is extrapolated to none, and the smooth cutoff's middle is 510 eV in r²SCAN, 450 eV in PBEsol and 450 eV in RPBE. The search for lower electronic states was on for these energies.", "search": "Potentials only proposed the structures. 1,685 trials, many with annealing, varied the grains' slide and the boundary's number of atoms, in one coincidence cell alone, at the crystal's own composition. Most ran on the learned potential NEP89, and the learned potential PET-MAD ranked the best. The first two searches, which were independent, ended on the same energy. r²SCAN relaxed 4 candidates, and this is the lowest that ended soundly, or the simplest within 0.003 J/m² plus 0.7% of it. The cut is the weakest that the potential found among 146 flat and wavy ones.", "lab_check": "Our energies of conducting compounds' boundaries have no lab check, as we found no usable measurement.", "our_tests": "These are of samples from all our crystals. Of 62 boundaries searched again, about three times as long and from other seeds, 4 fell by 3 to 5% in energy and no other by over 1%. In 30, grains 1.7 times as thick changed the energy by 1.3% on average (at most 6.5%), and the excess volume by 0.03 Å (10% of its mean). Relaxing 13 again, with no symmetry and the program's own tolerances and test for saddles, left 12 within 0.5%, while one grain of the other transformed. On six, VASP's r²SCAN was within 3% of our DFT code's in the work of separation, and in the energy within 4%, or 0.003 J/m² for a twin of 0.02.", "doubts": ["Its work of separation is an upper bound, as a larger repeat or a further search may find a weaker cut.", "Some of these results are doubtful; see the notes after them."], "geometry": {"disorientation_deg": 21.8, "lower_grain's_directions": {"x": "[5-4-1]", "y": "[12-3]"}, "r²SCAN_lattice_constants_A": [5.316, 5.316, 5.316], "in_series": ["twist on (111), at 21.8° (the twist angle)"]}, "boundary_energy_J_m2": {"r²SCAN": 1.088, "PBEsol": 1.012, "RPBE": 0.886}, "work_of_separation_J_m2": {"r²SCAN": 2.3, "PBEsol": 2.45, "RPBE": 1.76}, "agreement": "The methods agree on the sign of the boundary's energy, and span 19% of r²SCAN's value. The methods agree on the sign of the work of separation, and span 30% of r²SCAN's value.", "r²SCAN_plain_faces": {"about": "r²SCAN relaxed the perfect crystal's slab, 14 Å thick or more and in its smallest repeat, at the flat cut on this plane that the potential found weakest. Where the grains' planes differ, it's the mean of their two slabs. The work to those faces is the work of that cleaving less the boundary's energy.", "work_of_cleaving_the_perfect_crystal_J_m2": 3.34, "work_of_separation_to_those_faces_J_m2": 2.26}, "r²SCAN_form": {"about": "A bond joins unlike atoms within 2.88 Å, so any between like atoms go uncounted. An atom is disturbed if its nearest shells, of twelve or more atoms, lie, as a root mean square, over a tenth of the shortest bond from their places in either grain. A hole's radius is the distance from its middle to the nearest nucleus. Counts are for one boundary.", "excess_volume_A3_per_A2": -0.05, "repeat_in_coincidence_cells": 1, "repeat's_area_A2": 85.6, "the_boundary's_plane_is": "no mirror or glide plane", "disturbed_atoms_per_nm2": 49.0, "net_bonds_missing_per_nm2": 2.3, "bonds_cut_in_separation_per_nm2": 14.0, "shortest_distances_A": {"bicrystal": {"Co–Co": 2.67, "Co–Si": 2.17, "Si–Si": 2.27}, "bulk": {"Co–Co": 3.76, "Co–Si": 2.3, "Si–Si": 2.66}}, "roomiest_hole's_radius_A": {"bicrystal": 2.29, "bulk": 2.3}}, "r²SCAN_sites": {"about": "The 12 most disturbed of the boundary's unlike sites, and then the bulk's.", "columns": ["element", "height_over_the_boundary_A", "in_each_repeat", "bonds", "shortest_bond_A", "mean_bond_A", "voronoi_volume_A3", "bader_charge_e"], "rows": [["Si", -1.08, 1, 3, 2.24, 2.27, 13.9, 0.31], ["Si", 1.06, 1, 3, 2.25, 2.27, 13.8, 0.29], ["Si", 0.82, 1, 4, 2.17, 2.32, 12.6, 0.79], ["Si", -0.8, 1, 4, 2.17, 2.31, 12.6, 0.75], ["Si", -0.99, 1, 4, 2.22, 2.33, 13.2, 0.36], ["Si", 0.97, 1, 4, 2.22, 2.32, 13.1, 0.36], ["Si", 0.86, 1, 4, 2.24, 2.31, 12.8, 0.39], ["Si", -0.85, 1, 4, 2.24, 2.3, 12.8, 0.42], ["Co", -1.83, 1, 7, 2.18, 2.25, 11.3, -1.25], ["Co", -1.35, 1, 8, 2.17, 2.37, 11.4, -1.0], ["Si", -0.9, 1, 4, 2.21, 2.34, 13.4, 0.43], ["Co", -1.24, 1, 8, 2.23, 2.37, 11.2, -0.83], ["Co", "bulk", null, 8, 2.3, 2.3, 10.6, -1.16], ["Si", "bulk", null, 4, 2.3, 2.3, 13.5, 0.58]]}, "r²SCAN_other_forms": [{"repeat_in_coincidence_cells": 1, "boundary_energy_J_m2": 1.126, "excess_volume_A3_per_A2": 0.03}, {"repeat_in_coincidence_cells": 1, "boundary_energy_J_m2": 1.141, "excess_volume_A3_per_A2": 0.02}], "r²SCAN_structure": {"about": "The relaxed bicrystal, in Cartesian Å. One boundary lies at z = 13.76, and the other at about 2.", "cell": [[8.612, 4.972, 0.0], [-8.612, 4.972, 0.0], [2.12, -2.016, 27.529]], "atoms": ["Co 2.44 2.91 0.01", "Co 1.18 9.09 0.16", "Co -3.80 4.93 0.19", "Co -0.10 5.55 0.22", "Co 3.78 6.43 0.26", "Si 0.83 1.41 0.46", "Si -1.80 4.03 0.55", "Si 5.93 5.54 0.65", "Si 2.05 5.06 0.66", "Si -0.51 7.69 0.66", "Si -5.42 3.56 0.70", "Si -4.17 7.16 0.75", "Si -2.33 8.24 2.29", "Si 1.41 7.55 2.32", "Si 4.98 6.78 2.36", "Si -4.62 5.34 2.37", "Si 2.60 3.66 2.41", "Si -0.80 4.63 2.50", "Si 0.13 1.10 2.60", "Co 2.93 5.98 2.75", "Co -2.97 3.92 2.79", "Co -0.58 6.81 2.84", "Co -6.68 4.61 2.87", "Co 6.64 5.37 3.02", "Co 4.33 2.45 3.07", "Co 0.63 3.15 3.35", "Si -2.59 6.04 3.77", "Si -0.24 8.91 3.77", "Si -5.11 3.19 3.78", "Si 4.62 4.62 3.79", "Si -1.49 2.50 3.85", "Si 1.06 5.34 3.86", "Si 2.29 1.70 3.90", "Si -3.06 3.93 5.26", "Si 3.06 6.05 5.27", "Si -0.59 6.77 5.27", "Si -6.76 4.60 5.29", "Si 6.72 5.33 5.34", "Si 4.31 2.48 5.38", "Si 0.62 3.18 5.53", "Co -5.10 3.19 6.02", "Co -0.20 8.89 6.04", "Co -2.62 6.04 6.04", "Co 4.66 4.64 6.08", "Co 1.03 5.36 6.10", "Co -1.48 2.48 6.12", "Co 2.27 1.73 6.16", "Si 6.35 3.22 6.83", "Si 1.46 7.49 6.87", "Si -4.67 5.31 6.89", "Si -1.03 4.62 6.89", "Si 0.19 1.05 6.93", "Si 2.65 3.90 6.93", "Si 5.11 6.74 6.93", "Si -5.11 3.20 8.35", "Si -2.65 6.04 8.35", "Si 8.43 3.92 8.36", "Si 4.67 4.64 8.39", "Si 1.03 5.33 8.39", "Si -1.46 2.46 8.41", "Si 2.27 1.75 8.45", "Co 6.35 3.24 9.12", "Co 1.48 7.46 9.16", "Co -1.03 4.58 9.18", "Co -4.66 5.31 9.21", "Co 2.62 3.91 9.24", "Co 0.20 1.05 9.24", "Co -3.52 1.78 9.26", "Si -0.62 6.76 9.75", "Si 4.31 2.50 9.90", "Si -6.72 4.61 9.94", "Si 6.76 5.35 9.99", "Si 0.59 3.17 10.01", "Si -3.06 3.90 10.02", "Si 3.06 6.02 10.02", "Si 6.32 3.27 11.39", "Si -1.06 4.61 11.42", "Si 1.49 7.45 11.43", "Si -4.62 5.32 11.49", "Si -3.51 1.78 11.50", "Si 0.24 1.04 11.51", "Si 2.59 3.91 11.52", "Co -0.63 6.80 11.93", "Co 4.28 2.52 12.21", "Co -6.64 4.58 12.26", "Co 6.68 5.33 12.41", "Co 0.58 3.13 12.45", "Co 2.97 6.03 12.49", "Co -2.93 3.96 12.53", "Si 8.48 3.88 12.69", "Si 0.80 5.31 12.78", "Si -2.60 6.28 12.87", "Si 4.62 4.61 12.91", "Si -4.98 3.16 12.92", "Si -1.41 2.39 12.96", "Si 2.33 1.70 12.99", "Si 4.17 2.79 14.53", "Si 5.42 6.39 14.58", "Si 0.51 2.26 14.62", "Si -2.05 4.88 14.62", "Si -5.93 4.41 14.63", "Si 1.80 5.91 14.73", "Si 7.78 3.56 14.82", "Co -3.78 3.51 15.02", "Co 0.10 4.39 15.06", "Co 3.80 5.02 15.09", "Co -1.18 0.86 15.13", "Co 6.17 2.06 15.27", "Co 2.49 1.52 15.32", "Co 1.22 7.92 15.51", "Si 2.13 3.67 16.02", "Si 5.77 4.27 16.03", "Si -1.60 2.92 16.03", "Si -4.10 5.66 16.03", "Si -0.38 6.41 16.08", "Si 3.32 7.18 16.11", "Si 0.80 0.13 16.11", "Si 0.06 4.32 17.51", "Si -3.67 3.60 17.52", "Si 3.75 5.04 17.52", "Si -1.21 0.78 17.54", "Si 6.18 2.15 17.58", "Si 2.49 1.49 17.61", "Si 1.26 7.88 17.71", "Co -1.60 2.92 18.27", "Co 5.79 4.32 18.29", "Co 2.10 3.64 18.29", "Co 4.54 0.73 18.31", "Co -0.38 6.41 18.35", "Co 3.34 7.15 18.35", "Co 0.82 0.09 18.36", "Si 4.14 2.89 19.09", "Si 0.44 2.23 19.10", "Si -3.22 1.48 19.11", "Si 7.81 3.60 19.12", "Si -5.72 4.32 19.12", "Si 1.69 5.74 19.13", "Si -2.03 5.02 19.13", "Si -1.61 2.90 20.61", "Si 2.09 3.61 20.62", "Si 5.78 4.32 20.62", "Si 4.54 0.77 20.63", "Si 0.85 0.06 20.65", "Si 3.32 7.16 20.66", "Si -0.38 6.44 20.66", "Co 4.15 2.90 21.38", "Co 0.44 2.20 21.39", "Co 7.83 3.61 21.40", "Co -3.25 1.48 21.41", "Co 2.91 -0.65 21.41", "Co 1.68 5.73 21.42", "Co -2.03 5.03 21.43", "Si -1.20 0.77 22.15", "Si 2.50 1.49 22.16", "Si 1.27 7.86 22.16", "Si 6.19 2.19 22.18", "Si 0.03 4.32 22.19", "Si -3.66 3.61 22.19", "Si 3.73 5.02 22.20", "Si 4.15 2.91 23.68", "Si 0.43 2.19 23.68", "Si 7.84 3.61 23.69", "Si 2.92 -0.64 23.69", "Si -3.27 1.48 23.70", "Si 1.68 5.70 23.71", "Si -2.02 5.04 23.72", "Co 9.91 2.87 24.45", "Co -1.22 0.78 24.46", "Co 2.50 1.51 24.46", "Co 6.19 2.22 24.50", "Co 0.02 4.29 24.52", "Co -3.67 3.61 24.52", "Co 3.72 5.01 24.54", "Si 0.86 0.05 25.10", "Si -0.37 6.44 25.20", "Si 4.55 0.80 25.23", "Si 3.33 7.14 25.28", "Si -1.63 2.89 25.29", "Si 5.79 4.33 25.30", "Si 2.06 3.61 25.30", "Si 9.93 2.83 26.70", "Si -1.20 0.75 26.70", "Si 2.50 1.52 26.73", "Si 6.22 2.27 26.78", "Si 3.72 5.00 26.78", "Si -3.65 3.66 26.78", "Si -0.01 4.26 26.79", "Co 0.90 0.01 27.30", "Co -0.37 6.41 27.49"]}, "notes_on_the_results": {"doubts": ["So one of another composition may be lower."]}, "run_times": ["search for the boundary's low forms, on the learned potential NEP89 (in LAMMPS) and the learned potential PET-MAD, 2 runs: 1,924 to 1,934 s each on 16 vCPUs (AMD EPYC).", "r²SCAN relaxation of the bulk, in our DFT code (3 atoms): 19 s on 16 vCPUs (AMD EPYC).", "r²SCAN relaxation of one form of the boundary, with single points of it and of the perfect crystal, in our DFT code, 4 runs (168 to 189 atoms): 306 to 450 s each on 32 vCPUs (AMD EPYC).", "r²SCAN single points of the bicrystal and the perfect crystal, in our DFT code, 3 runs (168 to 189 atoms): 788 to 2,136 s each on 32 vCPUs (AMD EPYC, AMD EPYC 9755).", "search for the weakest cut, on the learned potential PET-MAD (189 atoms): 220 s on 16 vCPUs (AMD EPYC).", "r²SCAN relaxation and single point of the cleaved cell, in our DFT code (189 atoms): 1,130 s on 32 vCPUs (AMD EPYC).", "PBEsol relaxation of the bulk, in our DFT code (3 atoms): 15 s on 16 vCPUs (AMD EPYC).", "PBEsol single points of the bicrystal and the perfect crystal, in our DFT code (189 atoms): 1,044 s on 32 vCPUs (Intel Xeon).", "PBEsol single point of the cleaved cell, in our DFT code (189 atoms): 917 s on 32 vCPUs (AMD EPYC 9755).", "RPBE relaxation of the bulk, in our DFT code (3 atoms): 15 s on 16 vCPUs (AMD EPYC).", "RPBE single points of the bicrystal and the perfect crystal, in our DFT code (189 atoms): 963 s on 32 vCPUs (AMD EPYC).", "RPBE single point of the cleaved cell, in our DFT code (189 atoms): 815 s on 32 vCPUs (Intel Xeon).", "search for the perfect crystal's weakest flat cut, on the learned potential PET-MAD (15 atoms): 23 s on 8 vCPUs (AMD EPYC).", "r²SCAN relaxation and single point of the cleaved cell, in our DFT code (15 atoms): 97 s on 8 vCPUs (Intel Xeon)."]}